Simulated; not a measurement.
{"formula": "La12Al7Si", "space_group": "I4/mcm", "property": "magnetic ground state among collinear orders", "method": {"name": "r²SCAN", "program": "dft", "known_error": "On metals with no moment on V to Ni or in an f shell in our tests, it told rightly whether a magnet has a net moment or is an antiferromagnet in 4 of 7, gave moments to 7 of 18 that have no magnetic order, and made weak magnets' moments several times too large. Its competing phases and elements may have used any of our builds. Put on one zero, their energies agreed within 0.13 meV per atom in nine of ten, but about one magnetic run in fifty ended in another state."}, "notes": ["The moments are spins alone, and a site's is that within a sphere whose radius is about 0.4 of its atom's shortest bond.", "A label such as La2 counts that element's sites, in the structure's order.", "The polarisation is averaged over about 0.1 eV."], "caution": "Some of these results are doubtful; see the notes after them.", "values": {"magnetic_order": "ferromagnetic", "kind_of_order_is_decided_in_this_method": false, "net_moment_μB_per_formula_unit": 0.68, "magnetisation_T": 0.013, "site_moments_μB": {"La2": 0.08}, "spin_polarisation_at_fermi_level_percent": 9, "list_of_orders": [{"order": "parallel spins", "energy_meV_per_magnetic_atom": 0}, {"order": "no moments", "energy_meV_per_magnetic_atom": 0.4}]}, "structure": {"cell": {"a": 12.194, "c": 16.408}, "sites": [["La", "8g", 0, 0.5, 0.1538], ["La", "8h", 0.1681, 0.6681, 0], ["La", "32m", 0.0625, 0.1932, 0.1367], ["Al", "4c", 0, 0, 0], ["Al", "8h", 0.3846, 0.8846, 0], ["Al", "16l", 0.1822, 0.6822, 0.2051], ["Si", "4a", 0, 0, 0.25]], "relaxed_in": "r²SCAN", "starting_structure": "a guess, made by putting other elements into another crystal's structure, and relaxing or resizing it with learned potentials"}, "ground_state": {"method": "r²SCAN", "program": "dft", "energy_above_hull_meV_per_atom": 34}, "notes_on_the_results": {"notes": ["By their coarse meshes of k-points, the list's energies can be several meV off.", "The magnetic order is undecided, since the lowest states are too close to rank with confidence. One of them has no moments, and the values are for another. DFT often gives a metal weak moments that the real one lacks, so this one's may not be real.", "This is the lowest state found from ten collinear starts. The list's distances and energies, per magnetic atom, are from rougher runs with fewer k-points, on the structure relaxed from parallel spins. With the full k-points, and relaxed only where that promised a gain, the best other state lies 0.4 meV per magnetic atom higher. Most of the moment lies outside the spheres of the atoms that count as magnetic, so these energies aren't couplings between those atoms' spins. The atoms that count as magnetic here are 1/6 of the La."]}}